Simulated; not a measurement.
{"formula": "Al2SiO", "space_group": "I-42d", "property": "plasma frequency and Fermi velocity", "method": {"name": "r²SCAN", "program": "The DFT code and BoltzTraP2 26.3.1", "known_error": "In our tests on 28 metals, its plasma frequencies missed the measured ones by 13% in the median and were mostly too high, most of all in the magnets Fe and FeSn, at 1.7 and 2.6 times the measured."}, "notes": ["BoltzTraP2 interpolated the bands from 153 irreducible k-points. The sums over the Fermi surface are at 300 K, without spin–orbit coupling. The plasma frequency is Drude's, unscreened. All electrons are taken to have one mean free path λ, which isn't calculated. Correlations that make electrons heavier are left out."], "caution": "Some of these results are doubtful; see the notes after them.", "structure": {"cell": {"a": 4.881, "c": 10.397}, "sites": [["Al", "8d", 0.3343, 0.25, 0.125], ["Si", "4a", 0, 0, 0], ["O", "4b", 0, 0, 0.5]], "relaxed_in": "r²SCAN", "starting_structure": "a guess, made by putting other elements into a known structure and scaling its cell"}, "values": {"plasma_frequency_eV": 1.24, "rms_fermi_velocity_1e5_m_per_s": 4.07, "resistivity_times_mean_free_path_1e-16_ohm_m2": 137, "lowest_plasma_frequency_eV": 1.14, "highest_plasma_frequency_eV": 1.29, "resistivity_times_mean_free_path_along_best_axis_1e-16_ohm_m2": 125, "resistivity_times_mean_free_path_along_worst_axis_1e-16_ohm_m2": 172}, "ground_state": {"method": "r²SCAN", "program": "dft", "energy_above_hull_meV_per_atom": 430, "magnetic_order": "none"}, "notes_on_the_results": {"notes": ["The plasma frequency is 1.29 eV in the ab plane and 1.14 along c, with a root mean square of 1.24. On their own k-mesh, these sums have 0.055 states per eV and atom at the Fermi level.", "The resistivity times λ is 125 × 10⁻¹⁶ Ω m² in the ab plane and 172 along c, with a harmonic mean of 137.", "In this method it has few carriers, whose number rests on a slight overlap of the bands, so these figures are only rough.", "The remaining notes are on the crystal's structure and ground state.", "The crystal's relaxation moved far from the starting structure.", "The ground state's bands, in r²SCAN, touch or overlap only slightly, and that functional can close a real gap."]}, "run_times": {"this_property": ["r²SCAN single point with band energies, 2 runs (8 atoms, 400 k-points): 11 s (bands at 66 k-points) and 15 s (bands at 153 k-points) on 4 vCPUs (AMD EPYC).", "r²SCAN single point with band energies (8 atoms, 400 k-points, bands at 320 k-points): 11 s on 16 vCPUs (AMD EPYC).", "BoltzTraP2, band interpolation and Boltzmann transport, 2 runs (8 atoms, 3 bands): 3 s (66 irreducible k-points) and 3 s (153 irreducible k-points) on 4 vCPUs (AMD EPYC).", "Together these used 5.1 vCPU-minutes."]}}